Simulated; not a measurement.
{"material": "Fm-3m ThSe(100) on P4/nmm ThOTe(001)", "family": "metals on semiconductors and insulators", "design": {"substrate": "ThOTe", "film": "ThSe", "fit": 1}, "method": "One abrupt interface between two stoichiometric slabs in vacuum, at 0 K, with the film strained to the substrate. Indices are on the axes of each space group's standard setting. Each crystal was relaxed beforehand in r²SCAN+rVV10 in VASP. The learned potential PET-MAD ranked its faces and endings, and with D3 chose the arrangement, and but for magnetic metals and some other magnets set the film's thinning and inner displacements and each slab's far face, which DFT holds as they are. r²SCAN+rVV10 in our DFT code (PAW, 480 eV, dipole correction) relaxed up to 6 Å on each side of the interface, and the same atoms of each slab alone, for up to three pairs of endings. The values are those of the pair with the highest work of separation less the cost of its two cuts, which is the potential's less what the bare slabs gain in DFT. Band edges are those of the unstrained bulk crystals in HSE06, plus any spin–orbit shift from r²SCAN in VASP, lined up by the atoms' potentials in each slab's middle, and followed to the interface along any field there.", "check_against_measurements": {"summary": "The barriers were compared with published measurements on 249 pairs, whatever face was measured and with a pair's two barriers related by its measured gap, and were 0.45 eV off for electrons and 0.53 for holes (root mean square), with the largest misses on wide gaps. Their differences between two substrates under one metal beat predicting none, though for electrons only narrowly without the gaps of over 5 eV, but those between two metals on one substrate didn't: they were 0.44 eV off against 0.38, though 70% of those measured at 0.2 eV or more had the right sign. The works were compared with those of 62 pairs, mostly from liquid drops on ceramics or glass and then raised by 28% (the median by which the solid metals' calculated surface energies exceed their liquids' measured surface tensions), and were 0.76 J/m² too high on average, most of all on nitrides, SiC and diamond, and their differences were worse than predicting none (1.04 against 0.54 J/m²). The dipole is unchecked. Where two metals' barriers were calculated to differ by 0.65 eV or more, the measured difference was typically a third of that, so a ranking of metals is the calculation's, and may not hold in real contacts. The 25 electron barriers that were calculated at 0.6 eV or less, with 1.5 eV or more for holes, were 0.5 eV too low on average. About a fifth of the library was added after this comparison: most of its magnets, ordered alloys and semimetals, every crystal of over 24 atoms, and those with Pr, Nd or a noble gas. Eleven electron barriers with those metals, seven of them Cr's, were then 0.77 eV off, or 0.43 without Cr on BN, which was 2.2 eV too low. Three more were stopped unfinished.", "properties": {"electron barrier": {"bar": "missed, with an error in a change of substrate of 0.63 eV, against a bar of 0.40 and 1.31 for predicting no change", "least_change_taken_as_resolved": "0.65 eV"}, "hole barrier": {"bar": "missed, with an error in a change of substrate of 0.80 eV, against a bar of 0.40 and 1.71 for predicting no change", "least_change_taken_as_resolved": "0.8 eV"}}, "failed": {"a barrier's change between two metals on one substrate": "an error of 0.44 eV, against a bar of 0.40 and 0.38 for predicting no change", "work of separation": "an error in a change of 1.04 J/m², against a bar of 0.45 and 0.54 for predicting no change"}}, "known_limit": "Against measurements of liquid metals on crystals with a gap, this method's works of separation did worse than predicting no change. They are those of ideal, clean faces, and can be many times the measured ones, above all on diamond, SiC and nitrides.", "warnings": ["Nothing tests how far the two crystals would react in time, or whether this interface could be grown. Other faces, endings or oxygen contents can give very different values."], "caution": "Some of these results are doubtful; see the notes after them.", "substrate": {"formula": "ThOTe", "space_group": "P4/nmm", "lattice_lengths_A": [4.131, 4.131, 7.666], "face": "(001)", "cells_in_the_ending": 1, "outer_planes_before_relaxing": "Te, Th at 1.5 Å, O₂ at 2.8 Å", "on_the_relaxed_bare_face": "each element's outermost atom lies at a depth of 0.0 Å for Te, 1.6 Å for Th and 2.9 Å for O", "hse06_gap_eV": 0.54, "r2scan_rvv10_gap_without_spin_orbit_coupling_eV": 0.61, "spin_orbit_coupling_included": true, "bare_ionisation_energy_eV": 5.44, "bare_electron_affinity_eV": 4.9}, "film": {"formula": "ThSe", "space_group": "Fm-3m", "lattice_lengths_A": [5.926, 5.926, 5.926], "face": "(100)", "cells_in_the_ending": 1, "outer_planes_before_relaxing": "ThSe, ThSe at 3.0 Å", "on_the_relaxed_bare_face": "each element's outermost atom lies at a depth of 0.0 Å for Se and 0.7 Å for Th", "note": "The lattice lengths are the unstrained crystal's, and the bare levels the strained film's.", "bare_work_function_eV": 2.74}, "fit": "1 cell of ThSe(100) on 1 of ThOTe(001), with [01-1] along [100], in 17.1 Å² and 26 atoms; the film is strained by −1.4% and −1.4% in the plane and +0.8% along its normal", "values": {"electron_barrier_eV": -0.42, "hole_barrier_eV": 0.96, "work_of_separation_J_per_m2": 1.09, "shortest_distance_across_A": 3.25, "interface_dipole_eV": -1.74}, "standard_errors": {"electron_barrier_eV": 0.42, "hole_barrier_eV": 0.42, "interface_dipole_eV": 0.42}, "definitions": {"electron_barrier_eV": "The substrate's conduction edge less the Fermi level.", "hole_barrier_eV": "The Fermi level less the substrate's valence edge.", "work_of_separation_J_per_m2": "The energy to part the interface into two relaxed slabs, with the film still strained.", "shortest_distance_across_A": "The shortest distance between an atom of the substrate and one of the film.", "interface_dipole_eV": "How far joining raises the film's levels against the substrate's, from where a common vacuum level puts them.", "standard_errors": "Rough allowances for tied endings, a field in a slab, charge in r²SCAN's bands or a semimetal's gap on the k-mesh. They aren't statistical, and leave out the method's own error."}, "search": ["the learned potential PET-MAD, with D3's dispersion, relaxed 32 placings, and has a work of separation of 0.98 J/m² for this one", "ThOTe ends, before relaxing and in one cell of its face, in Te, Th at 1.5 Å, O₂ at 2.8 Å", "ThSe ends, before relaxing and in one cell of its face, in ThSe, ThSe at 3.0 Å"], "other_endings": [], "bonding": "shortest distance across 3.25 Å (Th–Te, the film's atom first); contacts within 1.17 times their covalent radii and 0.7 Å of both atoms' shortest: Th–Te 5.9 per nm² at 3.25 Å", "structure": {"cell_A": [[4.131, 0.0, 0.0], [0.0, 4.131, 0.0], [0.0, 0.0, 48.0]], "symbols": "Te Th O O Th Te Te Th O O Th Te Te Th O O Th Te Th Se Th Se Th Se Th Se", "substrate_atoms": 18, "positions_from_the_learned_potential_A": [[2.06, 0.0, 7.36], [4.13, 2.06, 8.91], [4.13, 4.13, 10.15], [2.06, 2.07, 10.16], [2.06, 0.0, 11.42], [0.0, 2.07, 12.89], [2.07, 0.0, 15.02], [0.0, 2.07, 16.51], [0.0, 0.0, 17.79], [2.07, 2.07, 17.79], [2.07, 0.0, 19.07], [0.0, 2.07, 20.56], [2.07, 0.0, 22.69], [4.13, 2.07, 24.08], [4.13, 4.13, 25.42], [2.06, 2.06, 25.43], [2.06, 4.13, 26.59], [4.13, 2.06, 28.21], [2.04, 0.02, 39.98], [4.11, 2.09, 40.64], [4.11, 2.11, 37.52], [2.04, 0.05, 37.1], [2.05, 0.04, 33.97], [4.12, 2.11, 34.49], [4.11, 2.08, 31.48], [2.05, 0.02, 30.93]], "relaxed_positions_A": [[2.06, 0.0, 7.36], [4.13, 2.06, 8.91], [4.13, 4.13, 10.15], [2.06, 2.07, 10.16], [2.06, 0.0, 11.42], [0.0, 2.07, 12.89], [2.07, 0.0, 15.02], [0.0, 2.07, 16.51], [0.0, 0.0, 17.79], [2.07, 2.07, 17.79], [2.07, 0.0, 19.07], [0.0, 2.07, 20.56], [2.07, 0.0, 22.69], [4.13, 2.07, 24.07], [4.13, 4.13, 25.46], [2.06, 2.07, 25.46], [2.06, 4.13, 26.64], [4.13, 2.07, 28.28], [2.05, -0.01, 40.03], [4.12, 2.06, 40.68], [4.12, 2.08, 37.56], [2.05, 0.01, 37.14], [2.06, 0.02, 34.14], [4.12, 2.08, 34.57], [4.12, 2.08, 31.54], [2.06, 0.02, 31.06]], "largest_force_eV_per_A": 0.059}, "notes_on_the_results": {"warnings": ["The Fermi level has reached r²SCAN's own conduction band, whose carriers hold it back, so the barriers are less sure. The edges are read just behind the relaxed atoms.", "A negative barrier's size isn't reliable, since the edges were corrected after the charge had settled, and the k-mesh misses the band's extremum. It means that there is little or no barrier, and that the other is about the gap."]}, "run_times": ["structure search with the learned potential PET-MAD and D3 (26 atoms): 74 s on 16 vCPUs (AMD EPYC).", "r²SCAN+rVV10 potentials and edges of a bulk crystal in our DFT code (6 atoms): 5 s on 16 vCPUs (AMD EPYC).", "HSE06 band edges of a bulk crystal in our DFT code (6 atoms): 14 s on 16 vCPUs (AMD EPYC).", "r²SCAN+rVV10 relaxation of a slab in our DFT code, 3 runs (8 to 26 atoms): 26 to 116 s each on 16 vCPUs (AMD EPYC, Intel Xeon).", "r²SCAN+rVV10 single point of a slab in our DFT code, 3 runs (8 to 26 atoms): 12 to 83 s each on 16 vCPUs (Intel Xeon)."]}